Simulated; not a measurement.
{"subject": "a clean grain boundary", "material": "CuAl2 (θ phase)", "boundary": "(101)[010] symmetric tilt boundary", "method": "Plane-wave PAW DFT in our DFT code, at 0 K, without vibrations or spin–orbit coupling. The cell is a periodic bicrystal of 174 atoms, with two equivalent boundaries about 14 Å apart. r²SCAN relaxed its atoms (to 0.01 eV/Å, from a shaken start in place of the program's test for saddles) and its third vector, with the other two held at r²SCAN's bulk lattice. The boundary's energy is the bicrystal's excess over the perfect crystal, on the same k-points in the plane. The work of separation is the energy to part one boundary into two faces in the same repeat, so it has no plastic work and no larger reconstruction. The faces are as the cut leaves them, and may keep part of the boundary. r²SCAN relaxed the faces on a coarser mesh, and their energy is on the bicrystal's. The values in PBEsol and RPBE are single points on r²SCAN's structures, scaled evenly to each method's own bulk volume. The bicrystal's mesh has 38 k-points, a Gaussian smearing of 0.15 eV is extrapolated to none, and the smooth cutoff's middle is 450 eV in r²SCAN, 450 eV in PBEsol and 450 eV in RPBE. The search for lower electronic states was on for these energies.", "search": "Potentials only proposed the structures. 2,770 trials, many with annealing, varied the grains' slide and the boundary's number of atoms, in repeats of up to 4 coincidence cells, at the crystal's own composition. Most ran on the learned potential NEP89, and the learned potential PET-MAD ranked the best. The first two searches, which were independent, ended on the same energy. This form came instead from a further such search. r²SCAN relaxed 4 candidates, and this is the lowest that ended soundly, or the simplest within 0.003 J/m² plus 0.7% of it. The cut is the weakest that the potential found among 124 flat and wavy ones, with the two weakest compared in r²SCAN.", "lab_check": "Our energies of conducting compounds' boundaries have no lab check, as we found no usable measurement.", "our_tests": "These are of samples from all our crystals. Of 62 boundaries searched again, about three times as long and from other seeds, 4 fell by 3 to 5% in energy and no other by over 1%. In 30, grains 1.7 times as thick changed the energy by 1.3% on average (at most 6.5%), and the excess volume by 0.03 Å (10% of its mean). Relaxing 13 again, with no symmetry and the program's own tolerances and test for saddles, left 12 within 0.5%, while one grain of the other transformed. On six, VASP's r²SCAN was within 3% of our DFT code's in the work of separation, and in the energy within 4%, or 0.003 J/m² for a twin of 0.02.", "doubts": ["Its work of separation is an upper bound, as a larger repeat or a further search may find a weaker cut.", "Some of these results are doubtful; see the notes after them."], "geometry": {"relation": "The upper grain is the lower one turned by 180° about the boundary's normal.", "disorientation_deg": 77, "lower_grain's_directions": {"x": "[010]", "y": "[-101]"}, "r²SCAN_lattice_constants_A": [6.001, 6.001, 4.8], "in_series": ["symmetric tilt about [010], at 77° (the tilt angle, which is 0° on (001))", "twins by 180° about the boundary's normal"]}, "boundary_energy_J_m2": {"r²SCAN": 0.217, "PBEsol": 0.285, "RPBE": 0.214}, "work_of_separation_J_m2": {"r²SCAN": 2.26, "PBEsol": 2.41, "RPBE": 1.8}, "agreement": "The methods agree on the sign of the boundary's energy, and span 33% of r²SCAN's value. The methods agree on the sign of the work of separation, and span 27% of r²SCAN's value.", "r²SCAN_plain_faces": {"about": "r²SCAN relaxed the perfect crystal's slab, 14 Å thick or more and in its smallest repeat, at the flat cut on this plane that the potential found weakest. Where the grains' planes differ, it's the mean of their two slabs. The work to those faces is the work of that cleaving less the boundary's energy.", "work_of_cleaving_the_perfect_crystal_J_m2": 2.44, "work_of_separation_to_those_faces_J_m2": 2.22}, "r²SCAN_form": {"about": "A bond joins unlike atoms within 3.2 Å, so any between like atoms go uncounted. An atom is disturbed if its nearest shells, of twelve or more atoms, lie, as a root mean square, over a tenth of the shortest bond from their places in either grain. A hole's radius is the distance from its middle to the nearest nucleus. Counts are for one boundary.", "excess_volume_A3_per_A2": -0.04, "repeat_in_coincidence_cells": 4, "repeat's_area_A2": 92.2, "the_boundary's_plane_is": "no mirror or glide plane", "disturbed_atoms_per_nm2": 37.9, "net_bonds_missing_per_nm2": -6.5, "bonds_cut_in_separation_per_nm2": 24.9, "shortest_distances_A": {"bicrystal": {"Al–Al": 2.66, "Al–Cu": 2.38, "Cu–Cu": 2.4}, "bulk": {"Al–Al": 2.7, "Al–Cu": 2.56, "Cu–Cu": 2.4}}, "roomiest_hole's_radius_A": {"bicrystal": 2.37, "bulk": 1.85}}, "r²SCAN_sites": {"about": "The 12 most disturbed of the boundary's unlike sites, and then the bulk's.", "columns": ["element", "height_over_the_boundary_A", "in_each_repeat", "bonds", "shortest_bond_A", "mean_bond_A", "voronoi_volume_A3"], "rows": [["Cu", -0.17, 1, 10, 2.56, 2.75, 13.3], ["Al", -0.13, 1, 2, 2.38, 2.39, 14.5], ["Al", -0.12, 1, 2, 2.39, 2.4, 14.6], ["Al", -1.11, 1, 5, 2.44, 2.53, 15.3], ["Al", -1.13, 1, 4, 2.45, 2.5, 14.9], ["Al", 0.86, 1, 4, 2.44, 2.49, 14.8], ["Al", 0.87, 1, 5, 2.46, 2.53, 14.0], ["Cu", -1.15, 1, 8, 2.45, 2.59, 13.9], ["Cu", -1.18, 1, 8, 2.44, 2.61, 12.5], ["Cu", 0.89, 1, 8, 2.49, 2.61, 12.5], ["Cu", 0.89, 1, 9, 2.4, 2.62, 12.7], ["Al", -1.12, 1, 5, 2.46, 2.53, 14.3], ["Cu", "bulk", null, 8, 2.56, 2.56, 12.1], ["Al", "bulk", null, 4, 2.56, 2.56, 15.6]]}, "r²SCAN_other_forms": [{"repeat_in_coincidence_cells": 1, "boundary_energy_J_m2": 0.232, "excess_volume_A3_per_A2": 0.16}, {"repeat_in_coincidence_cells": 1, "boundary_energy_J_m2": 0.232, "excess_volume_A3_per_A2": 0.12}], "r²SCAN_structure": {"about": "The relaxed bicrystal, in Cartesian Å. One boundary lies at z = 13.55, and the other at about 0.", "cell": [[9.002, 3.842, 0.0], [-6.001, 7.685, 0.0], [0.0, 0.0, 27.106]], "atoms": ["Al 6.28 3.64 0.81", "Al -2.68 7.46 0.83", "Cu 2.41 5.08 0.85", "Al 3.52 7.29 0.86", "Al 0.51 3.48 0.87", "Cu -3.66 5.07 0.88", "Cu -0.66 8.91 0.89", "Cu -0.68 1.22 0.89", "Al 6.32 6.52 1.33", "Al 3.31 2.71 1.33", "Al 3.33 10.41 1.37", "Al 0.33 6.53 1.37", "Al 4.37 5.10 2.55", "Al 1.36 1.27 2.56", "Al -1.64 5.11 2.62", "Al 1.37 8.97 2.62", "Cu 5.31 2.73 2.88", "Cu 2.33 6.58 2.88", "Cu -0.69 2.73 2.89", "Cu -3.68 6.58 2.89", "Al 7.40 4.25 3.25", "Al -1.60 8.09 3.25", "Al 1.41 4.26 3.27", "Al 4.41 8.11 3.29", "Al 3.29 2.75 4.42", "Al 6.29 6.59 4.42", "Al 0.29 6.60 4.43", "Al 3.28 10.44 4.43", "Cu 5.32 4.25 4.76", "Cu -3.68 8.10 4.77", "Cu 2.33 8.09 4.77", "Cu -0.67 4.25 4.77", "Al 3.29 5.75 5.10", "Al 0.27 1.91 5.11", "Al 0.27 9.60 5.12", "Al -2.73 5.76 5.12", "Al -1.64 8.10 6.30", "Al 1.36 4.27 6.30", "Al 7.36 4.26 6.30", "Al 4.36 8.10 6.31", "Cu -0.68 5.76 6.63", "Cu 5.32 5.76 6.64", "Cu 2.32 1.92 6.64", "Cu 2.32 9.60 6.64", "Al -1.65 3.42 6.96", "Al 1.35 7.26 6.97", "Al 4.36 3.42 6.97", "Al -4.64 7.25 6.98", "Al 3.26 5.76 8.15", "Al 0.26 1.92 8.15", "Al 0.27 9.60 8.17", "Al -2.72 5.76 8.17", "Cu 2.32 3.42 8.50", "Cu -0.68 7.26 8.51", "Cu 5.32 7.27 8.51", "Cu 2.32 11.10 8.52", "Al -2.72 8.76 8.84", "Al 6.28 4.92 8.84", "Al 0.28 4.93 8.86", "Al 3.28 8.77 8.86", "Al -1.61 3.42 9.99", "Al 4.40 3.41 10.00", "Al 1.39 7.26 10.02", "Al -4.61 7.26 10.02", "Cu -0.69 1.10 10.38", "Cu -0.69 8.77 10.39", "Cu 2.31 4.94 10.39", "Cu -3.70 4.94 10.40", "Al 4.36 6.41 10.66", "Al 1.35 2.58 10.67", "Al 1.35 10.24 10.71", "Al -1.64 6.41 10.71", "Al -2.72 8.79 11.87", "Al 6.32 4.96 11.91", "Al 0.31 5.00 11.96", "Al 3.32 8.83 11.97", "Cu 5.31 2.58 12.38", "Cu -0.67 2.61 12.40", "Cu -3.62 6.46 12.40", "Cu 2.33 6.46 12.41", "Al -2.48 4.26 12.42", "Al 3.46 4.17 12.42", "Al 0.33 0.23 12.44", "Al 0.35 7.95 12.44", "Cu 1.50 10.17 13.39", "Al 4.51 6.47 13.43", "Al 1.48 2.57 13.43", "Al -3.28 7.89 14.37", "Al 5.69 4.07 14.38", "Cu 0.59 6.45 14.40", "Al -0.52 4.24 14.41", "Al 2.49 8.04 14.42", "Cu 6.66 6.46 14.43", "Cu 3.66 2.62 14.44", "Cu 3.68 10.31 14.45", "Al -3.32 5.01 14.88", "Al -0.31 8.82 14.88", "Al -0.33 1.11 14.92", "Al 2.67 4.99 14.92", "Al -1.37 6.43 16.11", "Al 1.64 10.26 16.11", "Al 4.64 6.42 16.17", "Al 1.63 2.56 16.17", "Cu -2.31 8.79 16.43", "Cu 0.67 4.95 16.43", "Cu 3.69 8.79 16.44", "Cu 6.68 4.95 16.45", "Al -4.40 7.28 16.80", "Al 4.60 3.44 16.81", "Al 1.59 7.26 16.82", "Al -1.41 3.42 16.85", "Al -0.29 8.78 17.97", "Al -3.29 4.94 17.97", "Al 2.71 4.93 17.98", "Al -0.28 1.09 17.99", "Cu -2.32 7.28 18.31", "Cu 6.68 3.42 18.32", "Cu 0.67 3.43 18.32", "Cu 3.67 7.28 18.32", "Al -0.29 5.78 18.65", "Al 2.73 9.62 18.66", "Al 2.73 1.92 18.67", "Al 5.73 5.77 18.68", "Al 4.64 3.42 19.85", "Al 1.64 7.26 19.85", "Al -4.36 7.27 19.86", "Al -1.36 3.42 19.86", "Cu 3.68 5.77 20.18", "Cu -2.32 5.77 20.19", "Cu 0.68 9.61 20.19", "Cu 0.68 1.93 20.20", "Al 4.65 8.11 20.52", "Al 1.65 4.27 20.52", "Al -1.36 8.11 20.52", "Al 7.64 4.27 20.53", "Al -0.26 5.77 21.70", "Al 2.74 9.61 21.71", "Al 2.73 1.93 21.72", "Al 5.72 5.77 21.73", "Cu 0.68 8.10 22.05", "Cu 3.69 4.27 22.06", "Cu -2.32 4.26 22.06", "Cu 0.68 0.43 22.07", "Al 5.72 2.77 22.39", "Al -3.28 6.61 22.40", "Al 2.72 6.60 22.41", "Al -0.27 2.76 22.41", "Al 4.61 8.11 23.54", "Al -1.40 8.11 23.55", "Al 1.61 4.27 23.57", "Al 7.61 4.26 23.57", "Cu 3.69 10.42 23.93", "Cu 3.69 2.76 23.94", "Cu 0.69 6.58 23.94", "Cu 6.70 6.58 23.96", "Al -1.36 5.12 24.21", "Al 1.65 8.95 24.22", "Al 1.65 1.28 24.27", "Al 4.64 5.12 24.27", "Al 5.72 2.74 25.43", "Al -3.32 6.57 25.46", "Al 2.69 6.52 25.52", "Al -0.32 2.70 25.52", "Cu -2.31 8.94 25.93", "Cu 3.67 8.92 25.95", "Cu 6.62 5.07 25.95", "Cu 0.67 5.07 25.96", "Al 5.48 7.27 25.97", "Al -0.46 7.36 25.97", "Al 2.67 11.30 25.99", "Al 2.65 3.58 25.99", "Cu 1.50 1.36 26.94", "Al -1.51 5.06 26.98", "Al 1.52 8.96 26.99"]}, "notes_on_the_results": {"doubts": ["Few or none of the search's random starts led straight to this form, so a lower one may well exist.", "These k-points put a normal stress of 0.3 GPa on the perfect crystal, so the excess volume may be a few hundredths of an Å off.", "So small an energy is sensitive to the k-points. "]}, "run_times": ["search for the boundary's low forms, on the learned potential NEP89 (in LAMMPS) and the learned potential PET-MAD, 2 runs: 1,108 to 1,297 s each on 16 vCPUs (AMD EPYC).", "r²SCAN relaxation of the bulk, in our DFT code (6 atoms): 121 s on 16 vCPUs (AMD EPYC).", "r²SCAN relaxation of one form of the boundary, with single points of it and of the perfect crystal, in our DFT code, 3 runs (42 to 48 atoms): 170 to 305 s each on 16 vCPUs (AMD EPYC).", "r²SCAN relaxation of one form of the boundary, with single points of it and of the perfect crystal, in our DFT code (174 atoms): 22 s on one H100.", "choice of the supercell (174 atoms): 2 s on 16 vCPUs (AMD EPYC).", "r²SCAN relaxation of the boundary's supercell, in our DFT code, 2 runs (174 atoms): 87 to 89 s each on 16 vCPUs (AMD EPYC).", "search for the weakest cut, on the learned potential PET-MAD (174 atoms): 261 s on 16 vCPUs (AMD EPYC).", "r²SCAN relaxation and single point of the cleaved cell, in our DFT code, 3 runs (24 to 174 atoms): 14 to 52 s each on one H100.", "r²SCAN single points of the bicrystal and the perfect crystal, in our DFT code, 2 runs (42 to 174 atoms): 34 to 65 s each on one H100.", "PBEsol relaxation of the bulk, in our DFT code (6 atoms): 106 s on 16 vCPUs (AMD EPYC).", "PBEsol single points of the bicrystal and the perfect crystal, in our DFT code (174 atoms): 24 s on one H100.", "PBEsol single point of the cleaved cell, in our DFT code (174 atoms): 26 s on one H100.", "RPBE relaxation of the bulk, in our DFT code (6 atoms): 94 s on 16 vCPUs (AMD EPYC).", "RPBE single points of the bicrystal and the perfect crystal, in our DFT code (174 atoms): 32 s on one H100.", "RPBE single point of the cleaved cell, in our DFT code (174 atoms): 34 s on one H100.", "r²SCAN single points of the bicrystal and the perfect crystal, in our DFT code (48 atoms): 226 s on 16 vCPUs (AMD EPYC).", "search for the perfect crystal's weakest flat cut, on the learned potential PET-MAD (24 atoms): 31 s on 8 vCPUs (Intel Xeon)."]}